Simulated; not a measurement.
{"material": "amorphous Sr₅₈Si₃₇Ta₅ oxynitride with 34% N", "family": "silicate, aluminate and oxynitride glasses", "design": {"Al": 0, "Mg": 0, "Sr": 58, "La": 0, "Y": 0, "Sc": 0, "Ta": 5, "Ti": 0, "nitrogen": 34}, "nominal_atomic_percent": {"Sr": 25.95, "Si": 16.55, "Ta": 2.24, "O": 36.47, "N": 18.79}, "method": "One small cell of this glass, which a learned potential quenched from the melt. r²SCAN in the DFT code relaxed the atoms without spin, in a cell whose volume the potential had set, and HSE06 was run on the result. A gap lies between a cell's highest filled and lowest empty levels at Γ, so tail and defect states count. The formation energy is from the elements' crystals and O₂ and N₂ molecules, with no correction. The quench is many orders of magnitude faster than any real melt's, and the glass has no hydrogen or pores, so a deposited film may be denser or lighter. This composition may crystallise, unmix or lose nitrogen when it is really melted.", "check_against_measurements": "None of these values has been checked against measurements.", "atoms_in_the_cell": {"N": 14, "O": 28, "Si": 12, "Sr": 20, "Ta": 2}, "shows_crystalline_order": false, "formation_energy_ev_per_atom": -2.489, "r2scan_gap_ev": 3.009, "hse06_gap_ev": 3.838, "relaxation": {"converged": true, "steps": 18, "energy_change_ev": -0.221, "largest_force_left_ev_per_angstrom": 0.043}, "structure_from_the_learned_potential": {"cubic_cell_side_angstrom": 10.657, "positions_angstrom": {"N": [[0.453, 1.356, 8.994], [1.933, 0.117, 5.16], [10.43, 1.553, 1.1], [8.842, 3.847, 4.91], [5.474, 8.711, 7.599], [2.022, 10.364, 2.187], [7.416, 3.794, 10.342], [7.4, 3.399, 7.403], [4.722, 4.312, 1.435], [8.072, 1.239, 9.036], [4.121, 0.375, 7.017], [2.707, 8.524, 6.998], [4.286, 0.044, 4.023], [10.454, 8.962, 0.379]], "O": [[10.568, 3.852, 10.251], [2.589, 4.174, 8.071], [9.666, 1.962, 6.803], [6.672, 9.025, 1.162], [6.082, 6.298, 6.38], [0.889, 4.694, 5.022], [7.474, 7.206, 8.531], [3.607, 2.446, 5.268], [8.97, 6.659, 0.431], [3.86, 5.664, 3.752], [7.001, 2.724, 2.306], [4.878, 1.366, 1.013], [0.829, 6.422, 1.213], [7.387, 9.157, 4.818], [2.088, 2.673, 0.274], [9.477, 10.125, 7.72], [3.996, 6.901, 1.302], [3.452, 9.744, 9.294], [5.004, 6.209, 8.816], [9.492, 10.124, 2.895], [9.623, 6.317, 4.104], [2.556, 8.528, 4.241], [7.565, 1.594, 5.243], [9.9, 5.689, 6.699], [5.568, 2.515, 9.256], [6.198, 6.239, 2.746], [0.415, 6.92, 9.326], [0.326, 8.538, 5.77]], "Si": [[9.941, 5.087, 5.159], [2.721, 10.117, 3.676], [3.956, 9.448, 7.734], [3.639, 0.823, 5.471], [8.324, 2.786, 6.107], [1.835, 9.091, 5.707], [4.632, 5.808, 2.329], [5.955, 7.112, 7.833], [10.511, 7.232, 0.21], [0.536, 2.351, 10.423], [9.58, 1.052, 8.278], [7.22, 2.712, 8.965]], "Sr": [[4.901, 4.221, 7.401], [4.286, 9.337, 0.864], [0.984, 9.354, 8.802], [9.709, 10.632, 5.19], [9.081, 5.201, 8.902], [8.296, 7.875, 2.682], [8.039, 9.381, 9.894], [2.399, 5.136, 10.395], [8.639, 7.679, 6.306], [6.774, 0.336, 3.087], [6.424, 6.412, 0.145], [5.136, 7.925, 4.833], [1.511, 6.449, 3.429], [1.572, 6.201, 7.186], [3.11, 2.343, 2.467], [6.64, 0.134, 6.893], [9.191, 3.813, 1.652], [1.409, 2.801, 6.493], [3.389, 1.537, 9.271], [6.399, 4.242, 4.219]], "Ta": [[0.143, 10.425, 1.598], [5.911, 2.979, 0.759]]}}, "structure_relaxed_by_dft": {"cubic_cell_side_angstrom": 10.657, "positions_angstrom": {"N": [[0.467, 1.384, 8.932], [1.934, 0.072, 5.135], [10.444, 1.506, 1.06], [8.822, 3.888, 4.822], [5.545, 8.917, 7.93], [2.039, 10.318, 2.128], [7.328, 3.856, 10.337], [7.375, 3.439, 7.343], [4.703, 4.263, 1.5], [8.087, 1.34, 9.039], [4.106, 0.426, 6.963], [2.879, 8.495, 6.909], [4.269, 10.535, 3.968], [10.414, 8.978, 0.286]], "O": [[10.51, 3.827, 10.257], [2.616, 4.225, 7.997], [9.652, 2.004, 6.763], [6.677, 9.033, 1.256], [6.053, 6.54, 6.562], [0.89, 4.664, 5.013], [7.487, 7.266, 8.684], [3.618, 2.357, 5.04], [9.036, 6.616, 0.495], [4.0, 5.595, 3.885], [6.966, 2.575, 2.221], [4.802, 1.325, 0.857], [0.949, 6.504, 1.149], [7.424, 9.139, 4.842], [2.069, 2.703, 0.202], [9.397, 10.198, 7.693], [4.079, 6.919, 1.516], [3.282, 9.822, 9.249], [4.991, 6.342, 8.983], [9.579, 10.017, 2.932], [9.744, 6.383, 4.123], [2.413, 8.448, 4.216], [7.538, 1.64, 5.202], [9.866, 5.647, 6.69], [5.559, 2.533, 9.198], [6.323, 6.071, 2.786], [0.392, 6.909, 9.285], [0.347, 8.561, 6.007]], "Si": [[9.947, 5.107, 5.129], [2.667, 10.022, 3.633], [3.966, 9.526, 7.763], [3.647, 0.761, 5.379], [8.333, 2.836, 6.053], [1.848, 9.056, 5.724], [4.722, 5.757, 2.44], [5.951, 7.281, 8.036], [10.532, 7.24, 0.185], [0.516, 2.343, 10.383], [9.571, 1.11, 8.251], [7.204, 2.789, 8.936]], "Sr": [[4.945, 4.435, 7.466], [4.273, 9.314, 0.781], [0.906, 9.374, 8.699], [9.674, 10.624, 5.196], [9.08, 5.214, 8.914], [8.321, 7.796, 2.75], [7.953, 9.487, 9.942], [2.434, 5.132, 10.359], [8.602, 7.688, 6.404], [6.775, 0.2, 3.052], [6.517, 6.386, 0.233], [5.116, 7.961, 4.888], [1.621, 6.342, 3.353], [1.524, 6.225, 7.156], [3.029, 2.17, 2.366], [6.627, 0.291, 6.967], [9.123, 3.718, 1.612], [1.479, 2.777, 6.458], [3.381, 1.584, 9.222], [6.297, 3.907, 4.158]], "Ta": [[0.144, 10.372, 1.577], [5.856, 2.944, 0.725]]}}, "run_times": ["a learned potential's quench at 7 K/ps in LAMMPS, 4 melts to a run, 4 runs (398 to 400 atoms): 4,390 to 4,455 s each on 4 vCPUs (AMD EPYC).", "a learned potential's quench of 6 small cells in LAMMPS (83 atoms): 165 s on 4 vCPUs (AMD EPYC).", "r²SCAN relaxation, 6 runs (76 to 83 atoms): 48 to 190 s each on 16 vCPUs (AMD EPYC, Intel Xeon).", "r²SCAN single point, 6 runs (76 to 83 atoms): 11 to 15 s each on 16 vCPUs (AMD EPYC).", "HSE06 single point, 6 runs (76 to 83 atoms): 23 to 30 s each on 16 vCPUs (AMD EPYC, Intel Xeon)."]}